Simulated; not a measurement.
{"material": "Ia-3 Dy₂O₃(110) on P-43m Cu₃NbS₄(110)", "family": "junctions of semiconductors and insulators", "design": {"substrate": "Cu3NbS4", "film": "Dy2O3", "fit": 1}, "method": "One abrupt interface between two stoichiometric slabs in vacuum, at 0 K, with the film strained to the substrate. Indices are on the axes of each space group's standard setting. Each crystal was relaxed beforehand in r²SCAN+rVV10 in VASP. The learned potential PET-MAD ranked its faces and endings, and with D3 chose the arrangement, and but for magnetic metals and some other magnets set the film's thinning and inner displacements and each slab's far face, which DFT holds as they are. r²SCAN+rVV10 in our DFT code (PAW, 480 eV, dipole correction) relaxed up to 6 Å on each side of the interface, and the same atoms of each slab alone, for up to three pairs of endings. The values are those of the pair with the highest work of separation less the cost of its two cuts, which is the potential's less what the bare slabs gain in DFT. Band edges are those of the unstrained bulk crystals in HSE06, plus any spin–orbit shift from r²SCAN in VASP, lined up by the atoms' potentials in each slab's middle, and followed to the interface along any field there.", "check_against_measurements": {"summary": "The valence offsets were compared with published measurements on 103 pairs, whatever face was measured, and the conduction offsets on 40, many of them derived from measured gaps. They were 0.91 and 0.93 eV off (root mean square). Half of the valence offsets were within 0.38 eV, but 19 missed by over 1 eV, and the worst by 3.9 eV. Sorted afterwards, those with a face that is said to be made neutral by a partly filled plane, or with a warning of a field, did no better than predicting no change, and those with a gap of over 6 eV were about 1.2 eV off. The work and the dipole are unchecked. About a fifth of the library was added after this comparison: most of its magnets, ordered alloys and semimetals, every crystal of over 24 atoms, and those with Pr, Nd or a noble gas.", "properties": {"valence offset": {"bar": "missed, with a mean error in a change of 0.92 eV, against a bar of 0.35 and 1.76 for predicting no change", "least_change_taken_as_resolved": "0.95 eV"}, "conduction offset": {"bar": "missed, with a mean error in a change of 0.70 eV, against a bar of 0.35 and 1.42 for predicting no change", "least_change_taken_as_resolved": "0.95 eV"}}}, "known_limit": "Where our DFT code holds a lanthanide's 4f shell in the core, it uses pslibrary's PAW files with an added f projector. That projector was set by agreement with VASP, so a repeat in VASP isn't wholly independent.", "warnings": ["The 4f electrons of Dy are held in the core, as for a trivalent atom, by pslibrary's PAW files with an added f projector that was set by agreement with VASP.", "Only those faces of Dy₂O₃ that have small cells were tried, so it may have one of lower energy.", "Nothing tests how far the two crystals would react in time, or whether this interface could be grown. Other faces, endings or oxygen contents can give very different values."], "caution": "Some of these results are doubtful; see the notes after them.", "substrate": {"formula": "Cu3NbS4", "space_group": "P-43m", "lattice_lengths_A": [5.448, 5.448, 5.448], "face": "(110)", "cells_in_the_ending": 1, "outer_planes_before_relaxing": "CuS, CuNbS₂ at 1.9 Å (the cut goes through a plane of Cu₂S₂, and leaves it partly filled, with CuS)", "on_the_relaxed_bare_face": "each element's outermost atom lies at a depth of 0.0 Å for S, 1.2 Å for Cu and 1.6 Å for Nb", "hse06_gap_eV": 2.58, "r2scan_rvv10_gap_without_spin_orbit_coupling_eV": 1.81, "spin_orbit_coupling_included": true, "bare_ionisation_energy_eV": 6.79, "bare_electron_affinity_eV": 4.21}, "film": {"formula": "Dy2O3", "space_group": "Ia-3", "lattice_lengths_A": [10.57, 10.57, 10.57], "face": "(110)", "cells_in_the_ending": 1, "outer_planes_before_relaxing": "DyO₃, Dy₃O₂ at 0.4 Å, O at 0.6 Å, Dy₃O₃ at 2.1 Å", "on_the_relaxed_bare_face": "each element's outermost atom lies at a depth of 0.0 Å for O and 0.2 Å for Dy", "note": "The lattice lengths are the unstrained crystal's, and the bare levels the strained film's.", "hse06_gap_eV": 5.49, "r2scan_rvv10_gap_without_spin_orbit_coupling_eV": 4.43, "spin_orbit_coupling_included": true, "bare_ionisation_energy_eV": 6.11, "bare_electron_affinity_eV": 0.62}, "fit": "1 cell of Dy₂O₃(110) on 2 of Cu₃NbS₄(110), with [1-11] along [1-11], in 83.9 Å² and 180 atoms; the film is strained by +3.1% and +3.1% in the plane and −2.3% along its normal", "values": {"valence_offset_eV": -2.08, "conduction_offset_eV": 0.84, "work_of_separation_J_per_m2": 1.3, "shortest_distance_across_A": 1.84, "interface_dipole_eV": -2.76, "alignment": "straddling (type I), with the lower conduction edge in Cu₃NbS₄ and the higher valence edge in Cu₃NbS₄"}, "standard_errors": {}, "definitions": {"valence_offset_eV": "The film's valence edge less the substrate's.", "conduction_offset_eV": "The film's conduction edge less the substrate's.", "work_of_separation_J_per_m2": "The energy to part the interface into two relaxed slabs, with the film still strained.", "shortest_distance_across_A": "The shortest distance between an atom of the substrate and one of the film.", "interface_dipole_eV": "How far joining raises the film's levels against the substrate's, from where a common vacuum level puts them."}, "search": ["the learned potential PET-MAD, with D3's dispersion, relaxed 64 placings of 2 pairs of endings, and has a work of separation of 1.37 J/m² for this one", "Cu₃NbS₄ ends, before relaxing and in one cell of its face, in CuS, CuNbS₂ at 1.9 Å (the cut goes through a plane of Cu₂S₂, and leaves it partly filled, with CuS)", "Dy₂O₃ ends, before relaxing and in one cell of its face, in DyO₃, Dy₃O₂ at 0.4 Å, O at 0.6 Å, Dy₃O₃ at 2.1 Å", "the potential has no spin, and was given Y in place of Dy"], "other_endings": ["in the same DFT with Dy₂O₃ ending in Dy₃O₃, DyO₃ at 0.4 Å, DyO₃ at 1.9 Å, Dy₃O₂ at 2.2 Å, which ranks 0.34 J/m² behind: valence offset −1.26 eV, conduction offset +1.65 eV, dipole −2.12 eV and work of separation 0.96 J/m², with a bare ionisation energy of 5.94 eV for Dy₂O₃ and O–Cu nearest across (its joined cell's furthest atom, of S, moved 0.76 Å; less sure, for a rearranged bare slab)"], "bonding": "shortest distance across 1.84 Å (O–Cu, the film's atom first); contacts within 1.17 times their covalent radii and 0.7 Å of both atoms' shortest: O–Cu 2.4 per nm² at 1.84–2.03 Å, O–Nb 2.4 per nm² at 1.98–2.03 Å, Dy–S 9.5 per nm² at 2.74–3.14 Å, Dy–Cu 2.4 per nm² at 3.39–3.61 Å", "structure": {"cell_A": [[5.448, 7.704, 0.0], [-5.448, 7.704, 0.0], [0.0, 0.0, 50.4]], "symbols": "Cu S Cu Nb S S S Cu Cu S Cu Nb S S S Cu Cu S Cu Nb S S S Cu Cu S Cu Nb S S S Cu Cu S Cu Nb S S S Cu Cu S Cu Nb S S S Cu Cu S Cu Nb S S S Cu Cu S Cu Nb S S S Cu Cu S Cu Nb S S S Cu Cu S Cu Nb S S S Cu Dy O O O Dy Dy O O O Dy O Dy O O Dy Dy O O Dy O Dy O O O Dy Dy O O O Dy O Dy O O Dy Dy O O Dy O Dy O O O Dy Dy O O O Dy O Dy O O Dy Dy O O Dy O Dy O O O Dy Dy O O O Dy O Dy O O Dy Dy O O Dy O Dy O O O Dy Dy O O O Dy O Dy O O Dy Dy O O Dy O", "substrate_atoms": 80, "positions_from_the_learned_potential_A": [[2.97, 5.98, 7.41], [-1.27, 11.9, 6.97], [0.01, 3.94, 8.9], [-2.71, 11.55, 8.79], [1.4, 5.81, 8.97], [1.36, 2.04, 8.86], [-1.41, 11.52, 10.71], [-2.78, 9.63, 10.76], [2.77, 5.74, 10.82], [-1.39, 7.7, 10.83], [0.0, 0.0, 12.71], [-2.72, 7.7, 12.71], [-4.06, 9.59, 12.71], [1.39, 5.82, 12.71], [-1.39, 7.7, 14.6], [2.72, 5.78, 14.64], [-2.72, 9.63, 14.64], [-1.39, 11.56, 14.68], [0.0, 3.85, 16.56], [2.72, 3.85, 16.56], [1.39, 5.74, 16.56], [-4.06, 9.67, 16.56], [-1.39, 11.56, 18.45], [-2.72, 9.63, 18.49], [2.72, 5.78, 18.49], [-1.39, 7.7, 18.53], [0.0, 0.0, 20.42], [-2.72, 7.7, 20.42], [-4.06, 9.59, 20.42], [1.39, 5.82, 20.42], [-1.36, 7.73, 22.27], [2.8, 5.74, 22.3], [-2.69, 9.65, 22.3], [-1.4, 11.52, 22.39], [0.16, 4.02, 23.78], [-2.68, 11.56, 24.32], [1.5, 5.77, 24.2], [1.29, 2.01, 24.11], [-1.21, 11.81, 26.04], [3.07, 8.76, 25.47], [-2.48, 5.98, 7.41], [-1.27, 4.19, 6.97], [0.01, 11.64, 8.9], [-2.71, 3.85, 8.79], [-4.05, 5.81, 8.97], [1.36, 9.74, 8.86], [-1.41, 3.81, 10.71], [2.67, 9.63, 10.76], [-2.68, 5.74, 10.82], [4.06, 7.7, 10.83], [-0.0, 7.7, 12.71], [2.72, 7.7, 12.71], [1.39, 9.59, 12.71], [-4.06, 5.82, 12.71], [4.06, 7.7, 14.6], [-2.72, 5.78, 14.64], [2.72, 9.63, 14.64], [-1.39, 3.85, 14.68], [-0.0, 11.56, 16.56], [2.72, 11.56, 16.56], [1.39, 13.44, 16.56], [1.39, 9.67, 16.56], [-1.39, 3.85, 18.45], [2.72, 9.63, 18.49], [-2.72, 5.78, 18.49], [4.06, 7.7, 18.53], [-0.0, 7.7, 20.42], [2.72, 7.7, 20.42], [1.39, 9.59, 20.42], [-4.06, 5.82, 20.42], [4.06, 7.71, 22.31], [-2.83, 5.81, 22.4], [2.65, 9.58, 22.39], [-1.76, 3.88, 22.83], [0.11, 11.67, 24.11], [-2.53, 4.45, 25.14], [1.1, 13.68, 24.1], [1.5, 9.8, 24.42], [-1.49, 6.53, 25.25], [-3.08, 8.04, 25.14], [-2.16, 12.16, 43.32], [-1.36, 5.81, 43.35], [-0.65, 2.13, 43.43], [1.99, 6.26, 43.28], [3.53, 7.97, 43.14], [-1.84, 7.93, 43.15], [2.04, 9.53, 43.0], [-0.69, 13.63, 43.07], [-1.24, 10.1, 43.17], [-2.14, 3.73, 43.0], [-3.54, 8.02, 41.86], [0.44, 5.77, 41.82], [1.96, 3.92, 41.7], [1.54, 11.96, 41.56], [0.47, 9.94, 41.59], [0.48, 2.14, 41.54], [-0.6, 7.82, 41.41], [4.47, 8.11, 41.18], [0.51, 13.96, 41.26], [-0.95, 3.92, 41.18], [-2.27, 8.23, 39.83], [1.98, 9.63, 39.8], [1.53, 6.09, 39.84], [-0.98, 10.2, 39.7], [2.84, 4.09, 39.63], [-2.65, 4.07, 39.64], [-0.97, 13.37, 39.59], [-3.87, 9.77, 39.48], [-3.44, 6.28, 39.47], [3.14, 7.68, 39.43], [-0.97, 4.2, 38.14], [0.47, 9.6, 38.04], [-1.04, 7.77, 38.05], [4.82, 8.11, 37.92], [0.44, 6.02, 37.82], [0.44, 13.72, 37.82], [1.51, 11.64, 37.72], [1.92, 4.27, 37.59], [0.41, 2.44, 37.6], [1.86, 7.84, 37.51], [-2.28, 4.36, 36.22], [-1.11, 13.47, 36.17], [-0.68, 9.95, 36.16], [-3.59, 6.35, 36.05], [-1.96, 7.95, 36.0], [3.54, 7.95, 36.0], [-3.59, 9.54, 35.94], [-0.68, 5.94, 35.83], [-1.11, 2.42, 35.83], [-2.28, 11.53, 35.78], [1.86, 8.05, 34.48], [0.41, 13.45, 34.39], [1.92, 11.62, 34.4], [1.51, 4.26, 34.27], [0.44, 2.17, 34.17], [0.44, 9.87, 34.17], [4.82, 7.79, 34.08], [-1.04, 8.12, 33.94], [0.47, 6.29, 33.95], [-0.98, 11.69, 33.86], [3.16, 8.21, 32.57], [-3.46, 9.62, 32.51], [-3.89, 6.1, 32.51], [-0.97, 2.5, 32.4], [-2.61, 4.09, 32.35], [2.79, 4.09, 32.35], [-0.97, 5.69, 32.29], [1.56, 9.8, 32.18], [1.99, 6.27, 32.18], [-2.29, 7.68, 32.13], [-0.99, 11.91, 30.82], [0.48, 1.9, 30.73], [4.39, 7.79, 30.74], [-0.64, 8.08, 30.6], [0.43, 13.74, 30.54], [0.46, 6.01, 30.51], [1.5, 3.92, 30.44], [1.92, 12.0, 30.27], [0.37, 10.15, 30.34], [-3.58, 7.83, 30.19], [-2.32, 12.04, 28.84], [-1.06, 5.69, 28.79], [-0.71, 2.22, 28.81], [1.9, 6.31, 28.77], [3.43, 7.92, 28.71], [-1.88, 7.94, 28.61], [1.87, 9.65, 28.67], [-0.65, 13.69, 28.56], [-1.13, 10.1, 28.58], [-2.27, 3.82, 28.51], [-3.71, 8.05, 27.18], [0.4, 5.75, 27.09], [1.57, 3.86, 27.31], [1.75, 12.09, 26.81], [0.46, 9.84, 26.98], [0.4, 2.13, 26.89], [-0.1, 7.88, 27.27], [4.33, 8.04, 26.6], [0.39, 14.05, 26.71], [-1.14, 3.81, 26.35]], "relaxed_positions_A": [[2.97, 5.98, 7.41], [-1.27, 11.9, 6.97], [0.01, 3.94, 8.9], [-2.71, 11.55, 8.79], [1.4, 5.81, 8.97], [1.36, 2.04, 8.86], [-1.41, 11.52, 10.71], [-2.78, 9.63, 10.76], [2.77, 5.74, 10.82], [-1.39, 7.7, 10.83], [0.0, 0.0, 12.71], [-2.72, 7.7, 12.71], [-4.06, 9.59, 12.71], [1.39, 5.82, 12.71], [-1.39, 7.7, 14.6], [2.72, 5.78, 14.64], [-2.72, 9.63, 14.64], [-1.39, 11.56, 14.68], [0.0, 3.85, 16.56], [2.72, 3.85, 16.56], [1.39, 5.74, 16.56], [-4.06, 9.67, 16.56], [-1.39, 11.56, 18.45], [-2.72, 9.63, 18.49], [2.72, 5.78, 18.49], [-1.39, 7.7, 18.53], [0.0, 0.0, 20.42], [-2.72, 7.7, 20.42], [-4.06, 9.59, 20.42], [1.39, 5.82, 20.42], [-1.37, 7.71, 22.27], [2.81, 5.72, 22.3], [-2.66, 9.67, 22.29], [-1.36, 11.52, 22.39], [0.19, 3.96, 23.77], [-2.66, 11.56, 24.32], [1.47, 5.73, 24.16], [1.34, 1.99, 24.12], [-1.2, 11.85, 26.04], [3.04, 8.84, 25.5], [-2.48, 5.98, 7.41], [-1.27, 4.19, 6.97], [0.01, 11.64, 8.9], [-2.71, 3.85, 8.79], [-4.05, 5.81, 8.97], [1.36, 9.74, 8.86], [-1.41, 3.81, 10.71], [2.67, 9.63, 10.76], [-2.68, 5.74, 10.82], [4.06, 7.7, 10.83], [0.0, 7.7, 12.71], [2.72, 7.7, 12.71], [1.39, 9.59, 12.71], [-4.06, 5.82, 12.71], [4.06, 7.7, 14.6], [-2.72, 5.78, 14.64], [2.72, 9.63, 14.64], [-1.39, 3.85, 14.68], [0.0, 11.56, 16.56], [2.72, 11.56, 16.56], [1.39, 13.44, 16.56], [1.39, 9.67, 16.56], [-1.39, 3.85, 18.45], [2.72, 9.63, 18.49], [-2.72, 5.78, 18.49], [4.06, 7.7, 18.53], [0.0, 7.7, 20.42], [2.72, 7.7, 20.42], [1.39, 9.59, 20.42], [-4.06, 5.82, 20.42], [4.06, 7.71, 22.31], [-2.83, 5.8, 22.39], [2.63, 9.55, 22.42], [-1.77, 3.85, 22.88], [0.17, 11.61, 24.12], [-2.56, 4.52, 25.15], [1.09, 13.65, 24.1], [1.38, 9.66, 24.43], [-1.51, 6.58, 25.28], [-3.0, 8.2, 25.34], [-2.17, 12.18, 43.31], [-1.36, 5.83, 43.35], [-0.65, 2.14, 43.42], [1.99, 6.27, 43.27], [3.53, 7.98, 43.13], [-1.84, 7.95, 43.14], [2.04, 9.54, 42.99], [-0.69, 13.65, 43.06], [-1.24, 10.11, 43.16], [-2.15, 3.74, 42.99], [-3.54, 8.04, 41.85], [0.44, 5.78, 41.81], [1.95, 3.93, 41.7], [1.54, 11.98, 41.55], [0.46, 9.95, 41.58], [0.48, 2.15, 41.53], [-0.6, 7.83, 41.4], [4.47, 8.12, 41.17], [0.51, 13.97, 41.25], [-0.95, 3.93, 41.17], [-2.27, 8.25, 39.82], [1.98, 9.64, 39.79], [1.53, 6.1, 39.83], [-0.98, 10.21, 39.69], [2.83, 4.11, 39.62], [-2.66, 4.08, 39.63], [-0.97, 13.39, 39.58], [-3.87, 9.79, 39.47], [-3.44, 6.29, 39.46], [3.14, 7.69, 39.42], [-0.98, 4.22, 38.13], [0.47, 9.61, 38.04], [-1.04, 7.78, 38.04], [4.82, 8.12, 37.91], [0.44, 6.03, 37.81], [0.44, 13.74, 37.81], [1.51, 11.65, 37.72], [1.92, 4.28, 37.59], [0.41, 2.45, 37.59], [1.85, 7.85, 37.5], [-2.28, 4.37, 36.21], [-1.11, 13.49, 36.16], [-0.68, 9.96, 36.15], [-3.59, 6.36, 36.04], [-1.96, 7.96, 35.99], [3.54, 7.96, 35.99], [-3.6, 9.56, 35.93], [-0.68, 5.95, 35.82], [-1.11, 2.43, 35.82], [-2.28, 11.55, 35.77], [1.86, 8.07, 34.47], [0.41, 13.47, 34.38], [1.92, 11.64, 34.39], [1.51, 4.27, 34.26], [0.44, 2.18, 34.16], [0.44, 9.89, 34.16], [4.82, 7.8, 34.07], [-1.04, 8.14, 33.93], [0.46, 6.3, 33.94], [-0.98, 11.71, 33.85], [3.16, 8.23, 32.56], [-3.46, 9.64, 32.51], [-3.89, 6.11, 32.5], [-0.98, 2.51, 32.39], [-2.62, 4.1, 32.34], [2.79, 4.1, 32.34], [-0.98, 5.71, 32.28], [1.56, 9.81, 32.17], [1.99, 6.29, 32.17], [-2.29, 7.69, 32.12], [-0.99, 11.93, 30.82], [0.48, 1.91, 30.73], [4.39, 7.81, 30.73], [-0.64, 8.09, 30.6], [0.42, 13.76, 30.54], [0.46, 6.02, 30.51], [1.5, 3.94, 30.44], [1.91, 12.01, 30.28], [0.37, 10.17, 30.34], [-3.59, 7.85, 30.21], [-2.32, 12.06, 28.85], [-1.07, 5.71, 28.81], [-0.72, 2.24, 28.82], [1.9, 6.32, 28.78], [3.42, 7.94, 28.7], [-1.87, 7.96, 28.64], [1.86, 9.67, 28.68], [-0.66, 13.72, 28.56], [-1.14, 10.11, 28.6], [-2.28, 3.84, 28.5], [-3.74, 8.08, 27.23], [0.38, 5.76, 27.11], [1.56, 3.87, 27.34], [1.75, 12.12, 26.83], [0.44, 9.86, 27.01], [0.36, 2.18, 26.9], [-0.08, 7.89, 27.33], [4.31, 8.06, 26.59], [0.38, 14.09, 26.71], [-1.14, 3.86, 26.36]], "largest_force_eV_per_A": 0.063}, "notes_on_the_results": {"warnings": ["Cu₃NbS₄'s bare levels, and so the dipole, are those of its partly filled plane, and may be far from a real surface's. So may the line-up, where the crystals hardly bond.", "In the slab of Dy₂O₃, the elements' potentials have shifted from the bulk's by amounts that differ by 0.25 eV, and their mean places its edges.", "The joined cell has rearranged, moving an atom of Cu in Cu₃NbS₄ by 3.2 Å, and another search could end elsewhere.", "The crystals have begun to react or mix, and the values include that. These atoms have lost at least half of their shortest bonds to their own crystal, and are bonded to the other: 1 Cu of Cu₃NbS₄ (from S to O).", "Alone, the slab of Cu₃NbS₄ has rearranged, moving an atom of Cu by 3.7 Å. Its bare levels are that slab's, and the work is measured against it."]}, "run_times": ["structure search with the learned potential PET-MAD and D3 (180 atoms): 685 s on 16 vCPUs (AMD EPYC).", "r²SCAN+rVV10 potentials and edges of a bulk crystal in our DFT code, 2 runs (8 to 40 atoms): 8 to 9 s each on 16 vCPUs (AMD EPYC, Intel Xeon).", "HSE06 band edges of a bulk crystal in our DFT code (8 atoms): 28 s on 16 vCPUs (AMD EPYC).", "HSE06 band edges of a bulk crystal in our DFT code (40 atoms): 116 s on 60 vCPUs (AMD EPYC).", "r²SCAN+rVV10 relaxation of a slab in our DFT code, 5 runs (80 to 180 atoms): 62 to 698 s each on 16 vCPUs (AMD EPYC, Intel Xeon).", "r²SCAN+rVV10 single point of a slab in our DFT code, 2 runs (180 atoms): 327 to 381 s each on 60 vCPUs (Intel Xeon).", "r²SCAN+rVV10 single point of a slab in our DFT code, 3 runs (80 to 100 atoms): 125 to 128 s each on 16 vCPUs (AMD EPYC)."]}